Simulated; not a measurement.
{"property": "nucleation of a metal on a surface: a small cluster, flat against heaped", "metal": "Pt", "atoms": 3, "substrate": "TiN(111), with a full layer of O in the places of the next N", "series": ["Pt clusters on TiN(111), with a full layer of O in the places of the next N, by the number of atoms", "Clusters of 3 atoms on TiN(111), with a full layer of O in the places of the next N, by the metal", "Clusters of 3 Pt atoms, by the substrate"], "slab": "The slab was cut from the bulk crystal, with 7 atomic layers, of which 4 are Ti. The lowest 3 are held at the bulk's places. A held layer of O covers its back. Its cell has 108 atoms. The full, ordered layer is an idealised ending.", "method": "Plane-wave PAW DFT, with a dipole correction, a 3×3 k-mesh and 0.15 eV of Gaussian smearing, from which the energies are extrapolated to none. r²SCAN+rVV10 (cutoff 570 eV) chose the structures. RPBE (510 eV) and PBEsol (510 eV) relaxed those again wherever they give a value, with no wider search. All are on r²SCAN+rVV10's lattice. In the DFT code each final energy had a search for lower electronic states with collinear spins, which doesn't try every magnetic order. There is no spin–orbit, zero-point or thermal term, and no vibrations were calculated. The free atom is in each method's lowest state, which needn't be the real atom's.", "search": "The learned potentials PET-MAD-S v1.6.0 and PET-OMat-S v1.0.0 (with D3) and a third one relaxed 370 random, grown and altered starts, and any that split or came within 4.3 Å of its periodic image was dropped. r²SCAN+rVV10 at 450 eV on a 2×2 k-mesh shifted off Γ began to relax 20 of their low structures, and went on with 10, of which 7 had the full settings. A potential also chose some of the relaxations' steps, but every structure here ends on DFT's own forces (at most 0.06 eV/Å, or 0.08 in the other relaxed methods).", "definitions": "A cluster is heaped if an atom sits on top of others, or stands over 1.2 Å above one and clearly further from the slab, so an upright one counts. Any other is called flat, and can be tilted, puckered or even three-dimensional. Either may be a saddle. One under which a bond of the slab has parted counts apart, as reacted. Reactions, alloying and defects weren't searched for. But for their difference, the energies are of the lower of flat and heaped, and a positive binding is a gain.", "known_errors": "This method missed our own marks against measurements. In r²SCAN+rVV10, dimers' binding on metals had a median error of 47% (0.09 eV; always guessing the measured median gives 34%), too strong in 6 of 14, with the right sign in 10 of 11 changes over 0.1 eV. Lone atoms' binding, nearly all on metals, had a median error of 26% (0.53 eV; always guessing the measured median gives 15%), too strong in 21 of 26, with the right sign in 48 of 62 changes over 0.1 eV. Whether the flat cluster of six is the lower gave the observed wetting in 50 of 59 pairs, and wrongly said 'wets' in 9 and 'does not wet' in 0, while guessing that metals alone are wetted gets 50. No nitride, silica or passivated face was among these. A search of twice the effort from another seed, on 25 random pairs of this sort, ended over 0.1 eV lower for 8 of 129 structures and as much higher for 1 (by at most 1.2 eV, or 11% of that one's binding against free atoms). It found 6 forms that the first hadn't, and missed 3. With a denser mesh (and a metal one layer thicker) or a wider sheet, the binding per atom of 12 clusters of four against free atoms moved by at most 0.09 eV (2%). Heaped less flat moved by at most 0.11 eV (10% of its mean size), but for one case whose new search missed the lowest heap, by 2.0 eV.", "doubts": ["Some of these results are doubtful; see the notes after them."], "energies_eV": {"binding per atom, against lone adatoms": {"r²SCAN+rVV10": 1.59, "PBEsol": 1.62}, "binding of the last atom, against a lone adatom": {"r²SCAN+rVV10": 3.14, "PBEsol": 3.16}, "energy per atom over the bulk metal": {"r²SCAN+rVV10": 2.73, "RPBE": 2.23, "PBEsol": 2.76}, "binding per atom, against free atoms": {"r²SCAN+rVV10": 3.38, "RPBE": 2.6, "PBEsol": 3.65}}, "agreement_on_the_sign": {"binding per atom, against lone adatoms": "all 2 methods agree"}, "changes_of_form": ["In RPBE the flat cluster reacted with the surface."], "reacted_over_the_lowest_intact_in_r²SCAN+rVV10_eV": -1.16, "structures_in_r²SCAN+rVV10": {"surface_cell_ang": [[10.35, 0.0], [-5.17, 8.96]], "flat": {"shape": "planar", "raised_atoms": 0, "distances_between_neighbours_ang": [2.44, 2.44], "each_atom's_nearest_in_the_slab_ang": ["O 2.01", "O 2.19", "O 2.09"], "heights_over_the_clean_slab's_highest_atom_but_H_ang": [2.04, 2.18, 1.73], "largest_move_of_a_slab_atom_but_H_ang": 0.31, "bader_charge_e": 0.39, "atoms'_Hirshfeld_moments_muB": [0.6, 1.0, 0.1], "moment_of_the_cell_muB": 1.8, "work_function_eV": 5.42, "binding_within_the_cluster_lifted_off_and_frozen_eV": 6.33, "binding_of_that_frozen_cluster_to_the_slab_eV": 2.09, "distance_to_its_periodic_image_ang": 6.7, "atoms_from_its_middle_ang": ["Pt -2.11 1.02 0.06", "Pt 0.25 0.38 0.19", "Pt 1.85 -1.40 -0.25"], "nearest_slab_atoms_ang": ["O -2.32 1.40 -1.90", "O 3.10 -1.65 -1.91", "O 0.21 0.00 -1.97", "Ti 1.21 -1.59 -2.60", "O 0.26 -3.17 -1.98", "O 0.30 2.89 -1.99", "Ti -1.46 -0.13 -3.00", "O -2.30 -1.62 -2.00"]}, "heaped": {"shape": "planar", "raised_atoms": 1, "distances_between_neighbours_ang": [2.41, 2.44, 2.44], "each_atom's_nearest_in_the_slab_ang": ["O 2.07", "O 3.73", "O 2.07"], "heights_over_the_clean_slab's_highest_atom_but_H_ang": [1.8, 3.61, 1.8], "largest_move_of_a_slab_atom_but_H_ang": 0.16, "bader_charge_e": 0.34, "atoms'_Hirshfeld_moments_muB": [0.0, 0.0, 0.0], "moment_of_the_cell_muB": 0.0, "work_function_eV": 5.14, "binding_within_the_cluster_lifted_off_and_frozen_eV": 7.45, "binding_of_that_frozen_cluster_to_the_slab_eV": 2.69, "distance_to_its_periodic_image_ang": 8.3, "atoms_from_its_middle_ang": ["Pt 0.37 1.21 -0.60", "Pt -0.74 0.00 1.21", "Pt 0.37 -1.21 -0.60"], "nearest_slab_atoms_ang": ["O 1.41 1.58 -2.36", "O 1.41 -1.58 -2.36", "Ti -0.40 -1.49 -3.18", "Ti -0.40 1.49 -3.18", "O -1.42 0.00 -2.46", "O -1.29 3.03 -2.39", "O -1.29 -3.03 -2.39"]}, "reacted": {"shape": "planar", "distances_between_neighbours_ang": [2.52, 2.52], "each_atom's_nearest_in_the_slab_ang": ["O 2.04", "Ti 2.45", "O 2.05"], "heights_over_the_clean_slab's_highest_atom_but_H_ang": [1.68, 3.24, 1.69], "slab_bonds_parted": {"N–Ti": 3, "Ti–Ti": 3}, "largest_move_of_a_slab_atom_but_H_ang": 1.86, "bader_charge_e": -0.54, "atoms'_Hirshfeld_moments_muB": [0.0, 0.0, 0.0], "moment_of_the_cell_muB": 0.0, "work_function_eV": 4.74, "distance_to_its_periodic_image_ang": 7.3, "atoms_from_its_middle_ang": ["Pt 1.55 1.11 -0.52", "Pt 0.19 -0.33 1.04", "Pt -1.74 -0.78 -0.51"], "nearest_slab_atoms_ang": ["O 2.50 1.92 -2.14", "O -2.91 -1.21 -2.13", "Ti 0.58 -1.02 -1.28", "O -0.14 0.23 -2.48", "Ti 0.73 1.78 -3.12", "Ti -1.92 0.25 -3.12", "O 2.39 -1.28 -2.14", "O -0.11 -2.71 -2.14", "Ti 3.16 0.24 -3.11", "Ti -1.81 -2.63 -3.13", "O -2.81 1.82 -2.23", "O -0.18 3.33 -2.23"]}}, "lone_adatom": {"binding_against_the_free_atom_eV": {"r²SCAN+rVV10": 1.79, "PBEsol": 2.03}, "in_r²SCAN+rVV10": {"each_atom's_nearest_in_the_slab_ang": ["O 1.94"], "heights_over_the_clean_slab's_highest_atom_but_H_ang": [1.72], "largest_move_of_a_slab_atom_but_H_ang": 0.29, "bader_charge_e": 0.16, "atoms'_Hirshfeld_moments_muB": [0.0], "moment_of_the_cell_muB": 0.0, "work_function_eV": 4.93}}, "free_atom's_unpaired_electrons": {"r²SCAN+rVV10": 2.0, "RPBE": 2.0, "PBEsol": 2.0}, "bulk_metal_cohesive_energy_eV": {"r²SCAN+rVV10": 6.11, "RPBE": 4.83, "PBEsol": 6.41}, "clean_slab_in_r²SCAN+rVV10": {"work_function_eV": 5.64}, "other_runs": "Those of the lone adatom, the clean slab and the other references are in this pair's record of two atoms, and each smaller cluster's in its own.", "notes_on_the_results": {"doubts": ["With 3 Pt, a flat structure that was about 0.8 eV lower on the rough settings didn't keep that form as it was relaxed further. So the flat one that is left lies high, and the energies that would rest on it are left out.", "With 1, 2 and 3 Pt a reacted structure lies lower in r²SCAN+rVV10, so the intact ones that the energies use are only metastable.", "The program questioned the state or energy of the free atom in PBEsol (fractionally_occupied_shell)."]}, "run_times": ["relaxations with a learned potential, and not DFT, 4 runs (111 atoms): 1 to 17 s each on one shared H100.", "search for a cluster's structures on the learned potential PET-MAD-S v1.6.0 (111 atoms): 393 s on 8 vCPUs (AMD EPYC).", "search for a cluster's structures on the learned potential PET-OMat-S v1.0.0 (111 atoms): 390 s on 8 vCPUs (AMD EPYC).", "r²SCAN+rVV10 points of a first look at a cluster, in the DFT code, 11 runs (111 atoms): 93 to 289 s each on 8 vCPUs (AMD EPYC, AMD EPYC 9755, Intel Xeon).", "r²SCAN+rVV10 points of a first look at a cluster (first steps chosen on PET-MAD-S v1.6.0, corrected to them), in the DFT code, 5 runs (111 atoms): 116 to 203 s each on 8 vCPUs (AMD EPYC, AMD EPYC 9755, Intel Xeon).", "r²SCAN+rVV10 points of a first look at a cluster (first steps chosen on PET-OMat-S v1.0.0, corrected to them), in the DFT code, 4 runs (111 atoms): 103 to 153 s each on 8 vCPUs (AMD EPYC).", "r²SCAN+rVV10 points that relax a cluster (first steps chosen on PET-OMat-S v1.0.0, corrected to them), in the DFT code, 2 runs (111 atoms): 820 to 1,313 s each on 8 vCPUs (AMD EPYC 9755, Intel Xeon).", "r²SCAN+rVV10 points that relax a cluster (first steps chosen on PET-MAD-S v1.6.0, corrected to them), in the DFT code, 2 runs (111 atoms): 326 to 338 s each on 8 vCPUs (AMD EPYC 9755, Intel Xeon).", "r²SCAN+rVV10 points that relax a cluster, with the search for lower states, in the DFT code, 5 runs (111 atoms): 1,478 to 6,505 s each on 32 vCPUs (AMD EPYC 9755, Intel Xeon).", "r²SCAN+rVV10 points that relax a cluster, with the search for lower states (first steps chosen on PET-OMat-S v1.0.0, corrected to them), in the DFT code (111 atoms): 795 s on 32 vCPUs (AMD EPYC 9755).", "r²SCAN+rVV10 points that relax a cluster, with the search for lower states (first steps chosen on PET-MAD-S v1.6.0, corrected to them), in the DFT code, 3 runs (111 atoms): 746 to 7,794 s each on 32 vCPUs (AMD EPYC 9755, Intel Xeon).", "RPBE points that relax a cluster, with the search for lower states, in the DFT code, 3 runs (111 atoms): 959 to 2,415 s each on 32 vCPUs (AMD EPYC 9755, Intel Xeon).", "PBEsol points that relax a cluster, with the search for lower states, in the DFT code (111 atoms): 1,613 s on 32 vCPUs (AMD EPYC 9755).", "r²SCAN+rVV10 single points of a cluster lifted off its slab, with the search for lower states, in the DFT code, 2 runs (3 atoms): 241 to 534 s each on 8 vCPUs (AMD EPYC 9755).", "RPBE points that relax a cluster, with the search for lower states (first steps chosen on PET-OMat-S v1.0.0, corrected to them), in the DFT code (111 atoms): 840 s on 32 vCPUs (AMD EPYC 9755).", "PBEsol points that relax a cluster, with the search for lower states (first steps chosen on PET-OMat-S v1.0.0, corrected to them), in the DFT code (111 atoms): 802 s on 32 vCPUs (AMD EPYC 9755)."]}